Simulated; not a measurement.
{"series": "A film of Hf₀.₅Zr₀.₅O₂, 8 cation planes thick, at the polar bulk's lattice, between Ru(0001) electrodes", "what_changes": "the film's phase, on a face of the fluorite's cube", "about": "These values are gathered from the members' own records, and the series may have further members that aren't given here. A pair of members is compared in the methods that have both. The methods disagree on it if two put it in opposite orders, each by more than any stated margin, and it's otherwise too close to tell if one is within that margin. Signs are counted likewise. A percentage is null where the mean size is within the margin. Agreement between methods doesn't show that they're right.", "quantities": [{"quantity": "the mean of the two faces' electron barriers, with HSE06's band edges, in eV", "methods_and_checks": ["Each is a shorted, periodic stack at 0 K, relaxed in r²SCAN+rVV10 in VASP from one domain, with interfaces that the learned potential PET-MAD proposed. The other methods are single points on that structure. The electrodes are strained onto the film, by amounts and in cells that can differ between members. An alloy is one ordered arrangement. A stack with an electrode of pure Fe, Co or Ni has collinear spin, and any other has no spin, even if it's magnetic. A barrier is the distance from the Fermi level to the film's band edge, extrapolated to its outermost cations along the straight line of the electrostatic potential at its middle's atoms, whose slope is the field. In a polar (001) fluorite that line is fitted with a tail from each face, which falls to 31% a plane, so its field is the one that the middle would have without the faces' distortions. The values with HSE06's edges are r²SCAN+rVV10's, moved by HSE06's shift of the edge in the film's bulk, so for one bulk their changes are r²SCAN+rVV10's own. These ideal interfaces miss our marks against measured ones, which are rough, oxidised and full of defects. Our 52 barriers with HSE06's edges are a mean of 0.6 eV (28%) off, counting three that we couldn't calculate as wholly wrong, and their changes between electrodes 0.47 eV (94%), with 71% of signs right. In GaN the Fermi level always came out too near the valence band, by up to 1.2 eV. In our own tests, HSE06 in the whole stack differed from its edges alone by a mean of 0.15 eV, and by up to 0.7 (25%). An electrode twice as thick moved two stacks' barriers by up to 0.07 eV (3%), and Quantum ESPRESSO matched VASP's PBEsol barriers to a mean of 0.01 eV (under 1%). Faces of nearly the same energy can have very different barriers, and the search can miss a lower one. Between HfO₂, Hf₀.₅Zr₀.₅O₂ and ZrO₂ on one electrode, beyond the usual shift between those films, 30% of the barriers differed by over 0.25 eV (14% of their mean), and the worst by 2.5 eV, which can reverse the change on switching. So such a difference may come from the face that was found, and not from the film or electrode."], "members": [{"member": "monoclinic (P2₁/c)", "HSE06's edges on r²SCAN+rVV10's line-up": 1.65}, {"member": "polar (Pca2₁)", "HSE06's edges on r²SCAN+rVV10's line-up": 2.7}, {"member": "tetragonal (P4₂/nmc)", "note": "The film is reconstructed at a face, which can move a barrier by several tenths of an eV.", "HSE06's edges on r²SCAN+rVV10's line-up": 2.32}]}, {"quantity": "the mean of the two faces' electron barriers, in eV", "methods_and_checks": ["Each is a shorted, periodic stack at 0 K, relaxed in r²SCAN+rVV10 in VASP from one domain, with interfaces that the learned potential PET-MAD proposed. The other methods are single points on that structure. The electrodes are strained onto the film, by amounts and in cells that can differ between members. An alloy is one ordered arrangement. A stack with an electrode of pure Fe, Co or Ni has collinear spin, and any other has no spin, even if it's magnetic. A barrier is the distance from the Fermi level to the film's band edge, extrapolated to its outermost cations along the straight line of the electrostatic potential at its middle's atoms, whose slope is the field. In a polar (001) fluorite that line is fitted with a tail from each face, which falls to 31% a plane, so its field is the one that the middle would have without the faces' distortions. These ideal interfaces miss our marks against measured ones, which are rough, oxidised and full of defects. Our 52 barriers with HSE06's edges are a mean of 0.6 eV (28%) off, counting three that we couldn't calculate as wholly wrong, and their changes between electrodes 0.47 eV (94%), with 71% of signs right. In GaN the Fermi level always came out too near the valence band, by up to 1.2 eV. In our own tests, HSE06 in the whole stack differed from its edges alone by a mean of 0.15 eV, and by up to 0.7 (25%). An electrode twice as thick moved two stacks' barriers by up to 0.07 eV (3%), and Quantum ESPRESSO matched VASP's PBEsol barriers to a mean of 0.01 eV (under 1%). Faces of nearly the same energy can have very different barriers, and the search can miss a lower one. Between HfO₂, Hf₀.₅Zr₀.₅O₂ and ZrO₂ on one electrode, beyond the usual shift between those films, 30% of the barriers differed by over 0.25 eV (14% of their mean), and the worst by 2.5 eV, which can reverse the change on switching. So such a difference may come from the face that was found, and not from the film or electrode."], "members": [{"member": "monoclinic (P2₁/c)", "r²SCAN+rVV10": 1.26, "PBEsol": 1.03, "LDA": 0.98, "RPBE": 1.13, "TASK": 1.62}, {"member": "polar (Pca2₁)", "r²SCAN+rVV10": 2.28, "PBEsol": 1.99, "LDA": 1.92, "RPBE": 2.05, "TASK": 2.65}, {"member": "tetragonal (P4₂/nmc)", "note": "The film is reconstructed at a face, which can move a barrier by several tenths of an eV.", "r²SCAN+rVV10": 1.89, "PBEsol": 1.59, "LDA": 1.53, "RPBE": 1.66, "TASK": 2.21}], "agreement": {"margin": 0.05, "all methods": {"on_each_member's_sign": {"agree": 3, "disagree": 0}, "on_each_pair's_order": {"agree": 3, "disagree": 0}}, "PBEsol against r²SCAN+rVV10": {"on_each_member's_sign": {"agree": 3, "disagree": 0}, "on_each_pair's_order": {"agree": 3, "disagree": 0}, "mean_difference": -0.273, "mean_absolute_difference_as_percent_of_the_mean_size": 15.1, "mean_absolute_difference_in_changes_between_members_as_percent_of_their_mean_size": 6.9}, "LDA against r²SCAN+rVV10": {"on_each_member's_sign": {"agree": 3, "disagree": 0}, "on_each_pair's_order": {"agree": 3, "disagree": 0}, "mean_difference": -0.333, "mean_absolute_difference_as_percent_of_the_mean_size": 18.4, "mean_absolute_difference_in_changes_between_members_as_percent_of_their_mean_size": 7.8}, "RPBE against r²SCAN+rVV10": {"on_each_member's_sign": {"agree": 3, "disagree": 0}, "on_each_pair's_order": {"agree": 3, "disagree": 0}, "mean_difference": -0.197, "mean_absolute_difference_as_percent_of_the_mean_size": 10.9, "mean_absolute_difference_in_changes_between_members_as_percent_of_their_mean_size": 9.8}, "TASK against r²SCAN+rVV10": {"on_each_member's_sign": {"agree": 3, "disagree": 0}, "on_each_pair's_order": {"agree": 3, "disagree": 0}, "mean_difference": 0.35, "mean_absolute_difference_as_percent_of_the_mean_size": 19.3, "mean_absolute_difference_in_changes_between_members_as_percent_of_their_mean_size": 4.9}}}, {"quantity": "the energy over the polar capacitor's, in meV per formula unit", "methods_and_checks": ["Each is a shorted, periodic stack at 0 K, relaxed in r²SCAN+rVV10 in VASP from one domain, with interfaces that the learned potential PET-MAD proposed. The other methods are single points on that structure. The electrodes are strained onto the film, by amounts and in cells that can differ between members. An alloy is one ordered arrangement. A stack with an electrode of pure Fe, Co or Ni has collinear spin, and any other has no spin, even if it's magnetic. These energies have no measured values to be checked against. Faces of nearly the same energy can have very different barriers, and the search can miss a lower one. Between HfO₂, Hf₀.₅Zr₀.₅O₂ and ZrO₂ on one electrode, beyond the usual shift between those films, 30% of the barriers differed by over 0.25 eV (14% of their mean), and the worst by 2.5 eV, which can reverse the change on switching. So such a difference may come from the face that was found, and not from the film or electrode."], "members": [{"member": "monoclinic (P2₁/c)", "r²SCAN+rVV10": -14.73, "PBEsol": -35.86, "LDA": -25.59, "RPBE": -77.37}, {"member": "tetragonal (P4₂/nmc)", "note": "The film is reconstructed at a face, which can move a barrier by several tenths of an eV.", "r²SCAN+rVV10": 87.15, "PBEsol": 76.13, "LDA": 73.3, "RPBE": 79.09}], "agreement": {"margin": 3.0, "all methods": {"on_each_member's_sign": {"agree": 2, "disagree": 0}, "on_each_pair's_order": {"agree": 1, "disagree": 0}}, "PBEsol against r²SCAN+rVV10": {"on_each_member's_sign": {"agree": 2, "disagree": 0}, "on_each_pair's_order": {"agree": 1, "disagree": 0}, "mean_difference": -16.1, "mean_absolute_difference_as_percent_of_the_mean_size": 31.6, "mean_absolute_difference_in_changes_between_members_as_percent_of_their_mean_size": 9.9}, "LDA against r²SCAN+rVV10": {"on_each_member's_sign": {"agree": 2, "disagree": 0}, "on_each_pair's_order": {"agree": 1, "disagree": 0}, "mean_difference": -12.4, "mean_absolute_difference_as_percent_of_the_mean_size": 24.3, "mean_absolute_difference_in_changes_between_members_as_percent_of_their_mean_size": 2.9}, "RPBE against r²SCAN+rVV10": {"on_each_member's_sign": {"agree": 2, "disagree": 0}, "on_each_pair's_order": {"agree": 1, "disagree": 0}, "mean_difference": -35.4, "mean_absolute_difference_as_percent_of_the_mean_size": 69.4, "mean_absolute_difference_in_changes_between_members_as_percent_of_their_mean_size": 53.6}}}]}